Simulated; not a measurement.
{"series": "Wet etching by OH⁻, with 3 further water molecules: Si–OSiH₃, with F or CH₃ on the centre", "what_changes": "the number of CH₃ groups on the centre", "about": "These values are gathered from the members' own records, and the series may have further members that aren't given here. A pair of members is compared in the methods that have both. The methods disagree on it if two put it in opposite orders, each by more than any stated margin, and it's otherwise too close to tell if one is within that margin. Signs are counted likewise. A percentage is null where the mean size is within the margin. Agreement between methods doesn't show that they're right.", "quantities": [{"quantity": "the free-energy barrier at 25 °C, in kJ/mol, as the largest rise from the separate reactants, their complex or an intermediate", "methods_and_checks": ["Each cluster is a free molecule, whose name gives the bond that breaks after a dash, or as atoms 1 and 2 of its SMILES, and one step's rate isn't a film's etch rate. The functionals' values are def2-TZVPD single points by PySCF 2.15.1, in SMD water unless another continuum is named, on B3LYP-D4's structures, which a learned potential proposed, and with B3LYP-D4's vibrations. Any CCSD(T) is Psi4 1.11's DLPNO, with MP2's correction to the basis limit and ωB97M-V's solvation. The separate reactants are the cluster alone, and the etchant with its waters, each at 1 mol/L but for water, which is pure. Every method's barrier is along the path whose top is the lowest found by ωB97M-V, though it may start from a minimum beside that path, and every method's highest free energy is on that same path, which needn't be the lowest by the other methods. These calculations missed their check against measurements. ωB97M-V's barriers are 13 kJ/mol (17%) off on average for molecules in water, and order 49 of 53 clearly different pairs rightly, but its differences are about as far off as the measured ones are large. Against films' etch rates it's 27 kJ/mol (30%) off for Si, Ge and their compounds, and 44 (54%) too low for metals' oxides. It orders only 24 of 35 clear pairs of films rightly, and wrongly makes nitride faster than silica in dilute HF, and Ge slower than Si in H₂O₂.", "Water's own path also runs in such a bath, so a barrier above water's doesn't mean that this etchant slows the step."], "members": [{"member": "SiF₃–OSiH₃", "note": "Associative.", "ωB97M-V": 66.0, "PBE0-D3(BJ)": 64.2, "r²SCAN-D4": 54.9, "LC-ωPBE-D3(BJ)": 62.5, "CCSD(T)": 78.1, "ωB97M-V in C-PCM": 65.8}, {"member": "Si(CH₃)F₂–OSiH₃", "note": "Associative.", "ωB97M-V": 51.0, "PBE0-D3(BJ)": 43.3, "r²SCAN-D4": 40.5, "LC-ωPBE-D3(BJ)": 53.8, "CCSD(T)": 49.9, "ωB97M-V in C-PCM": 46.3}, {"member": "Si(CH₃)₂F–OSiH₃", "note": "Associative.", "ωB97M-V": 49.1, "PBE0-D3(BJ)": 54.2, "r²SCAN-D4": 46.5, "LC-ωPBE-D3(BJ)": 56.5, "CCSD(T)": 54.9, "ωB97M-V in C-PCM": 48.0}, {"member": "Si(CH₃)₃–OSiH₃", "note": "Associative.", "ωB97M-V": 71.2, "PBE0-D3(BJ)": 77.8, "r²SCAN-D4": 70.6, "LC-ωPBE-D3(BJ)": 80.1, "CCSD(T)": 76.5, "ωB97M-V in C-PCM": 69.5}], "agreement": {"margin": 4.0, "all methods": {"on_each_member's_sign": {"agree": 4, "disagree": 0}, "on_each_pair's_order": {"agree": 4, "disagree": 0, "too_close_to_tell": 2}}, "PBE0-D3(BJ) against ωB97M-V": {"on_each_member's_sign": {"agree": 4, "disagree": 0}, "on_each_pair's_order": {"agree": 5, "disagree": 0, "too_close_to_tell": 1}, "mean_difference": 0.55, "mean_absolute_difference_as_percent_of_the_mean_size": 8.9, "mean_absolute_difference_in_changes_between_members_as_percent_of_their_mean_size": 61.3}, "r²SCAN-D4 against ωB97M-V": {"on_each_member's_sign": {"agree": 4, "disagree": 0}, "on_each_pair's_order": {"agree": 5, "disagree": 0, "too_close_to_tell": 1}, "mean_difference": -6.2, "mean_absolute_difference_as_percent_of_the_mean_size": 10.5, "mean_absolute_difference_in_changes_between_members_as_percent_of_their_mean_size": 48.5}, "LC-ωPBE-D3(BJ) against ωB97M-V": {"on_each_member's_sign": {"agree": 4, "disagree": 0}, "on_each_pair's_order": {"agree": 5, "disagree": 0, "too_close_to_tell": 1}, "mean_difference": 3.9, "mean_absolute_difference_as_percent_of_the_mean_size": 9.5, "mean_absolute_difference_in_changes_between_members_as_percent_of_their_mean_size": 51.4}, "CCSD(T) against ωB97M-V": {"on_each_member's_sign": {"agree": 4, "disagree": 0}, "on_each_pair's_order": {"agree": 4, "disagree": 0, "too_close_to_tell": 2}, "mean_difference": 5.52, "mean_absolute_difference_as_percent_of_the_mean_size": 10.2, "mean_absolute_difference_in_changes_between_members_as_percent_of_their_mean_size": 49.3}, "ωB97M-V in C-PCM against ωB97M-V": {"on_each_member's_sign": {"agree": 4, "disagree": 0}, "on_each_pair's_order": {"agree": 4, "disagree": 0, "too_close_to_tell": 2}, "mean_difference": -1.93, "mean_absolute_difference_as_percent_of_the_mean_size": 3.2, "mean_absolute_difference_in_changes_between_members_as_percent_of_their_mean_size": 17.3}}}, {"quantity": "the path's highest free energy above the separate reactants at 25 °C, in kJ/mol", "methods_and_checks": ["Each cluster is a free molecule, whose name gives the bond that breaks after a dash, or as atoms 1 and 2 of its SMILES, and one step's rate isn't a film's etch rate. The functionals' values are def2-TZVPD single points by PySCF 2.15.1, in SMD water unless another continuum is named, on B3LYP-D4's structures, which a learned potential proposed, and with B3LYP-D4's vibrations. Any CCSD(T) is Psi4 1.11's DLPNO, with MP2's correction to the basis limit and ωB97M-V's solvation. The separate reactants are the cluster alone, and the etchant with its waters, each at 1 mol/L but for water, which is pure. Every method's barrier is along the path whose top is the lowest found by ωB97M-V, though it may start from a minimum beside that path, and every method's highest free energy is on that same path, which needn't be the lowest by the other methods. These calculations missed their check against measurements. ωB97M-V's barriers are 13 kJ/mol (17%) off on average for molecules in water, and order 49 of 53 clearly different pairs rightly, but its differences are about as far off as the measured ones are large. Against films' etch rates it's 27 kJ/mol (30%) off for Si, Ge and their compounds, and 44 (54%) too low for metals' oxides. It orders only 24 of 35 clear pairs of films rightly, and wrongly makes nitride faster than silica in dilute HF, and Ge slower than Si in H₂O₂.", "Water's own path also runs in such a bath, so a barrier above water's doesn't mean that this etchant slows the step."], "members": [{"member": "SiF₃–OSiH₃", "ωB97M-V": 32.9, "PBE0-D3(BJ)": 36.5, "r²SCAN-D4": 30.0, "LC-ωPBE-D3(BJ)": 36.6, "CCSD(T)": 36.2, "ωB97M-V in C-PCM": 40.0}, {"member": "Si(CH₃)F₂–OSiH₃", "ωB97M-V": 39.9, "PBE0-D3(BJ)": 41.8, "r²SCAN-D4": 34.0, "LC-ωPBE-D3(BJ)": 44.6, "CCSD(T)": 46.2, "ωB97M-V in C-PCM": 45.4}, {"member": "Si(CH₃)₂F–OSiH₃", "ωB97M-V": 49.1, "PBE0-D3(BJ)": 54.2, "r²SCAN-D4": 46.5, "LC-ωPBE-D3(BJ)": 56.5, "CCSD(T)": 54.9, "ωB97M-V in C-PCM": 48.0}, {"member": "Si(CH₃)₃–OSiH₃", "ωB97M-V": 71.2, "PBE0-D3(BJ)": 77.8, "r²SCAN-D4": 70.6, "LC-ωPBE-D3(BJ)": 80.1, "CCSD(T)": 76.5, "ωB97M-V in C-PCM": 69.5}], "agreement": {"margin": 4.0, "all methods": {"on_each_member's_sign": {"agree": 4, "disagree": 0}, "on_each_pair's_order": {"agree": 4, "disagree": 0, "too_close_to_tell": 2}}, "PBE0-D3(BJ) against ωB97M-V": {"on_each_member's_sign": {"agree": 4, "disagree": 0}, "on_each_pair's_order": {"agree": 6, "disagree": 0}, "mean_difference": 4.3, "mean_absolute_difference_as_percent_of_the_mean_size": 8.9, "mean_absolute_difference_in_changes_between_members_as_percent_of_their_mean_size": 12.6}, "r²SCAN-D4 against ωB97M-V": {"on_each_member's_sign": {"agree": 4, "disagree": 0}, "on_each_pair's_order": {"agree": 5, "disagree": 0, "too_close_to_tell": 1}, "mean_difference": -3.0, "mean_absolute_difference_as_percent_of_the_mean_size": 6.2, "mean_absolute_difference_in_changes_between_members_as_percent_of_their_mean_size": 13.1}, "LC-ωPBE-D3(BJ) against ωB97M-V": {"on_each_member's_sign": {"agree": 4, "disagree": 0}, "on_each_pair's_order": {"agree": 6, "disagree": 0}, "mean_difference": 6.17, "mean_absolute_difference_as_percent_of_the_mean_size": 12.8, "mean_absolute_difference_in_changes_between_members_as_percent_of_their_mean_size": 14.7}, "CCSD(T) against ωB97M-V": {"on_each_member's_sign": {"agree": 4, "disagree": 0}, "on_each_pair's_order": {"agree": 6, "disagree": 0}, "mean_difference": 5.18, "mean_absolute_difference_as_percent_of_the_mean_size": 10.7, "mean_absolute_difference_in_changes_between_members_as_percent_of_their_mean_size": 7.7}, "ωB97M-V in C-PCM against ωB97M-V": {"on_each_member's_sign": {"agree": 4, "disagree": 0}, "on_each_pair's_order": {"agree": 5, "disagree": 0, "too_close_to_tell": 1}, "mean_difference": 2.45, "mean_absolute_difference_as_percent_of_the_mean_size": 8.0, "mean_absolute_difference_in_changes_between_members_as_percent_of_their_mean_size": 26.6}}}]}